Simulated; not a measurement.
{"formula": "CsCmSe2", "space_group": "R-3m", "property": "magnetic ground state among collinear orders", "method": {"name": "r²SCAN+rVV10", "program": "dft", "known_error": "On compounds of Ce, Yb and the actinides in our tests, it told rightly whether a magnet has a net moment or is an antiferromagnet in 29 of 41, and gave moments to 30 of 43 that have no magnetic order."}, "notes": ["The moments are spins alone, and a site's is that within a sphere whose radius is about 0.4 of its atom's shortest bond.", "The values with spin–orbit coupling rest on a further run, with no atom moved and the spins started along c. All the others leave it out.", "Nearly all the compounds of Cm from which the hull is built are copies of like elements' compounds, so a missing competing phase is likelier than usual.", "The gap in r²SCAN+rVV10 is typically 20 to 30% too narrow, by our tests.", "With spin–orbit coupling a gap in r²SCAN+rVV10 is usually too narrow, so it needn't be nearer the real one than the gap without.", "The nearest spins form triangles, whose three spins can't all be opposed. So a non-collinear order, which this search leaves out, may be lower."], "caution": "Some of these results are doubtful; see the notes after them.", "values": {"magnetic_order": "antiferromagnetic", "kind_of_order_is_decided_in_this_method": true, "net_moment_μB_per_formula_unit": 0.0, "site_moments_μB": {"Cm": [6.77, -6.77]}, "with_spin_orbit": {"sizes_of_spin_moments_μB": {"Cm": 6.6}}, "without_it_on_the_same_k_points": {"sizes_of_spin_moments_μB": {"Cm": 6.77}}, "list_of_orders": [{"order": "the ground state's order (spins opposed in 2/3 of the Cm–Cm pairs at 4.30 Å, 2/3 at 7.44 Å and 1/3 at 8.69 Å)", "energy_meV_per_magnetic_atom": -7.0}, {"order": "spins opposed in 2/3 of the Cm–Cm pairs at 4.30 Å, 1/3 at 7.44 Å and 1/3 at 8.69 Å", "energy_meV_per_magnetic_atom": -7.0}, {"order": "spins opposed in 2/3 of the Cm–Cm pairs at 4.30 Å, 2/3 at 7.44 Å and 2/3 at 8.69 Å", "energy_meV_per_magnetic_atom": -6.9}, {"order": "spins opposed in none of the Cm–Cm pairs at 4.30 Å, none at 7.44 Å and all at 8.69 Å", "energy_meV_per_magnetic_atom": -0.1}, {"order": "parallel spins", "energy_meV_per_magnetic_atom": 0}]}, "structure": {"cell": {"a": 4.298, "c": 24.989}, "sites": [["Cs", "3a", 0, 0, 0], ["Cm", "3b", 0, 0, 0.5], ["Se", "6c", 0, 0, 0.2299]], "relaxed_in": "r²SCAN+rVV10", "starting_structure": "a guess, made by putting other elements into another crystal's structure, with its cell estimated from like compounds, by learned potentials and a fit to DFT's volumes"}, "ground_state": {"method": "r²SCAN+rVV10", "program": "dft", "energy_above_hull_meV_per_atom": 0}, "notes_on_the_results": {"notes": ["By their coarse meshes of k-points, the list's energies can be several meV off.", "Spins are opposed in 2/3 of the Cm–Cm pairs at 4.30 Å. The spins form alternating (101) layers, 3.7 Å apart.", "This is the lowest state found from five collinear starts. The list's distances and energies, per Cm, are from rougher runs with fewer k-points, on the structure relaxed from parallel spins. With the full k-points, and relaxed only where that promised a gain, this state lies 6.8 meV per Cm below parallel spins. Relaxing this order promised next to no gain, so its structure is the one to which the parallel start relaxed."]}}